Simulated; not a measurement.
{"material": "Fm-3m Mg₂Si(111) on P6₃mc BeO(10-10)", "family": "junctions of semiconductors and insulators", "design": {"substrate": "BeO", "film": "Mg2Si", "fit": 1}, "method": "One abrupt interface between two stoichiometric slabs in vacuum, at 0 K, with the film strained to the substrate. Indices are on the axes of each space group's standard setting. Each crystal was relaxed beforehand in r²SCAN+rVV10 in VASP. The learned potential PET-MAD ranked its faces and endings, and with D3 chose the arrangement, and but for magnetic metals and some other magnets set the film's thinning and inner displacements and each slab's far face, which DFT holds as they are. r²SCAN+rVV10 in our DFT code (PAW, 480 eV, dipole correction) relaxed up to 6 Å on each side of the interface, and the same atoms of each slab alone, for up to three pairs of endings. The values are those of the pair with the highest work of separation less the cost of its two cuts, which is the potential's less what the bare slabs gain in DFT. Band edges are those of the unstrained bulk crystals in HSE06, plus any spin–orbit shift from r²SCAN in VASP, lined up by the atoms' potentials in each slab's middle, and followed to the interface along any field there.", "check_against_measurements": {"summary": "The valence offsets were compared with published measurements on 103 pairs, whatever face was measured, and the conduction offsets on 40, many of them derived from measured gaps. They were 0.91 and 0.93 eV off (root mean square). Half of the valence offsets were within 0.38 eV, but 19 missed by over 1 eV, and the worst by 3.9 eV. Sorted afterwards, those with a face that is said to be made neutral by a partly filled plane, or with a warning of a field, did no better than predicting no change, and those with a gap of over 6 eV were about 1.2 eV off. The work and the dipole are unchecked. About a fifth of the library was added after this comparison: most of its magnets, ordered alloys and semimetals, every crystal of over 24 atoms, and those with Pr, Nd or a noble gas.", "properties": {"valence offset": {"bar": "missed, with a mean error in a change of 0.92 eV, against a bar of 0.35 and 1.76 for predicting no change", "least_change_taken_as_resolved": "0.95 eV"}, "conduction offset": {"bar": "missed, with a mean error in a change of 0.70 eV, against a bar of 0.35 and 1.42 for predicting no change", "least_change_taken_as_resolved": "0.95 eV"}}}, "known_limit": "Our DFT code often warns that a k-mesh, which is shifted off Γ, lacks the crystal's symmetry. For 107 bulk crystals with that warning, the HSE06 gaps were within 0.1 eV of VASP's. Its effect on the slabs is untested.", "warnings": ["Nothing tests how far the two crystals would react in time, or whether this interface could be grown. Other faces, endings or oxygen contents can give very different values."], "substrate": {"formula": "BeO", "space_group": "P6_3mc", "lattice_lengths_A": [2.689, 2.689, 4.366], "face": "(10-10)", "cells_in_the_ending": 1, "outer_planes_before_relaxing": "BeO, BeO at 0.8 Å, BeO at 2.3 Å", "on_the_relaxed_bare_face": "each element's outermost atom lies at a depth of 0.0 Å for O and 0.2 Å for Be", "hse06_gap_eV": 9.59, "r2scan_rvv10_gap_without_spin_orbit_coupling_eV": 8.51, "spin_orbit_coupling_included": false, "bare_ionisation_energy_eV": 8.48, "bare_electron_affinity_eV": -1.11}, "film": {"formula": "Mg2Si", "space_group": "Fm-3m", "lattice_lengths_A": [6.322, 6.322, 6.322], "face": "(111)", "cells_in_the_ending": 1, "outer_planes_before_relaxing": "Mg, Si at 0.9 Å, Mg at 1.8 Å", "on_the_relaxed_bare_face": "each element's outermost atom lies at a depth of 0.0 Å for Mg and 0.7 Å for Si", "note": "The lattice lengths are the unstrained crystal's, and the bare levels the strained film's.", "hse06_gap_eV": 0.54, "r2scan_rvv10_gap_without_spin_orbit_coupling_eV": 0.4, "spin_orbit_coupling_included": false, "bare_ionisation_energy_eV": 3.5, "bare_electron_affinity_eV": 2.96}, "fit": "2 cells of Mg₂Si(111) on 3 of BeO(10-10), with [10-1] along [0001], in 35.2 Å² and 126 atoms; the film is strained by +4.2% and −2.3% in the plane and −0.2% along its normal", "values": {"valence_offset_eV": 5.34, "conduction_offset_eV": -3.72, "work_of_separation_J_per_m2": 0.6, "shortest_distance_across_A": 2.18, "interface_dipole_eV": 0.36, "alignment": "straddling (type I), with the lower conduction edge in Mg₂Si and the higher valence edge in Mg₂Si"}, "standard_errors": {}, "definitions": {"valence_offset_eV": "The film's valence edge less the substrate's.", "conduction_offset_eV": "The film's conduction edge less the substrate's.", "work_of_separation_J_per_m2": "The energy to part the interface into two relaxed slabs, with the film still strained.", "shortest_distance_across_A": "The shortest distance between an atom of the substrate and one of the film.", "interface_dipole_eV": "How far joining raises the film's levels against the substrate's, from where a common vacuum level puts them."}, "search": ["the learned potential PET-MAD, with D3's dispersion, relaxed 32 placings, and has a work of separation of 0.98 J/m² for this one", "BeO ends, before relaxing and in one cell of its face, in BeO, BeO at 0.8 Å, BeO at 2.3 Å", "Mg₂Si ends, before relaxing and in one cell of its face, in Mg, Si at 0.9 Å, Mg at 1.8 Å"], "other_endings": [], "bonding": "shortest distance across 2.18 Å (Mg–O, the film's atom first); contacts within 1.17 times their covalent radii and 0.7 Å of both atoms' shortest: Mg–O 5.7 per nm² at 2.18–2.32 Å, Mg–Be 5.7 per nm² at 2.59–2.62 Å", "structure": {"cell_A": [[0.0, 4.366, 0.0], [-8.066, 0.0, 0.0], [0.0, 0.0, 53.76]], "symbols": "Be O Be O Be O Be O Be O Be O Be O Be O Be O Be O Be O Be O Be O Be O Be O Be O Be O Be O Be O Be O Be O Be O Be O Be O Be O Be O Be O Be O Be O Be O Be O Be O Be O Be O Be O Be O Be O Be O Be O Be O Be O Be O Mg Si Mg Mg Si Mg Mg Si Mg Mg Si Mg Mg Si Mg Mg Si Mg Mg Si Mg Mg Si Mg Mg Si Mg Mg Si Mg Mg Si Mg Mg Si Mg Mg Si Mg Mg Si Mg", "substrate_atoms": 84, "positions_from_the_learned_potential_A": [[-2.69, 4.23, 7.07], [-2.69, 2.74, 6.85], [-4.03, 2.2, 7.48], [-4.04, 0.54, 7.55], [-4.03, 4.35, 9.17], [-4.03, 2.72, 9.14], [-2.69, 2.19, 9.89], [-2.69, 0.54, 9.9], [-2.69, 4.37, 11.45], [-2.69, 2.72, 11.45], [-4.03, 2.18, 12.23], [-4.03, 0.53, 12.23], [-4.03, 4.37, 13.78], [-4.03, 2.72, 13.78], [-2.69, 2.18, 14.56], [-2.69, 0.53, 14.56], [-2.69, 4.37, 16.11], [-2.69, 2.72, 16.11], [-4.03, 2.18, 16.88], [-4.03, 0.53, 16.88], [-4.02, 0.01, 18.41], [-4.04, 2.72, 18.46], [-5.39, 2.17, 19.17], [-5.37, 0.54, 19.17], [-2.71, 0.03, 20.84], [-2.7, 2.75, 20.76], [-4.03, 2.07, 21.31], [-4.09, 0.55, 21.5], [-0.0, 4.23, 7.07], [-0.0, 2.74, 6.85], [-1.35, 2.2, 7.48], [-1.35, 0.54, 7.55], [-1.34, 4.35, 9.17], [-1.35, 2.72, 9.14], [-0.0, 2.19, 9.89], [-0.0, 0.54, 9.9], [-0.0, 4.37, 11.45], [-0.0, 2.72, 11.45], [-1.34, 2.18, 12.23], [-1.34, 0.53, 12.23], [-1.34, 4.37, 13.78], [-1.34, 2.72, 13.78], [-0.0, 2.18, 14.56], [-0.0, 0.53, 14.56], [-0.0, 4.37, 16.11], [-0.0, 2.72, 16.11], [-1.34, 2.18, 16.88], [-1.34, 0.53, 16.88], [-1.34, 0.01, 18.43], [-1.34, 2.72, 18.46], [-2.7, 2.17, 19.13], [-2.69, 0.55, 19.23], [-8.04, 0.01, 20.82], [-8.04, 2.73, 20.81], [-1.34, 2.11, 21.15], [-1.35, 0.65, 21.56], [-5.38, 4.23, 7.07], [-5.38, 2.74, 6.85], [-6.72, 2.2, 7.48], [-6.72, 0.54, 7.55], [-6.72, 4.35, 9.17], [-6.72, 2.72, 9.14], [-5.38, 2.19, 9.89], [-5.38, 0.54, 9.9], [-5.38, 4.37, 11.45], [-5.38, 2.72, 11.45], [-6.72, 2.18, 12.23], [-6.72, 0.53, 12.23], [-6.72, 4.37, 13.78], [-6.72, 2.72, 13.78], [-5.38, 2.18, 14.56], [-5.38, 0.53, 14.56], [-5.38, 4.37, 16.11], [-5.38, 2.72, 16.11], [-6.72, 2.18, 16.88], [-6.72, 0.53, 16.88], [-6.73, 0.01, 18.41], [-6.72, 2.72, 18.46], [-8.04, 2.17, 19.17], [-0.0, 0.54, 19.23], [-5.38, 0.01, 20.68], [-5.38, 2.72, 20.84], [-6.73, 2.05, 21.56], [-6.67, 0.49, 21.48], [-4.05, 1.56, 46.91], [-6.73, 1.55, 46.26], [-5.39, 3.74, 45.26], [-6.77, 1.56, 43.49], [-5.42, 3.74, 42.56], [-4.06, 1.56, 41.67], [-5.43, 3.74, 39.85], [-4.07, 1.56, 38.93], [-6.75, 1.56, 38.02], [-4.08, 1.56, 36.2], [-6.76, 1.56, 35.29], [-5.41, 3.74, 34.38], [-6.77, 1.56, 32.56], [-5.42, 3.74, 31.65], [-4.06, 1.56, 30.74], [-5.43, 3.74, 28.92], [-4.08, 1.53, 28.05], [-6.75, 1.61, 27.05], [-4.13, 1.47, 25.31], [-6.76, 1.79, 24.29], [-5.44, 4.15, 23.21], [-0.01, 3.74, 46.91], [-2.69, 3.74, 46.26], [-1.36, 1.56, 45.26], [-2.74, 3.74, 43.49], [-1.39, 1.56, 42.56], [-0.03, 3.74, 41.67], [-1.4, 1.56, 39.85], [-0.04, 3.74, 38.93], [-2.72, 3.74, 38.02], [-0.05, 3.74, 36.2], [-2.73, 3.74, 35.29], [-1.38, 1.56, 34.38], [-2.74, 3.74, 32.56], [-1.38, 1.56, 31.65], [-0.03, 3.74, 30.74], [-1.4, 1.56, 28.92], [-0.03, 3.77, 28.03], [-2.73, 3.69, 27.07], [-0.08, 3.76, 25.31], [-2.77, 3.52, 24.43], [-1.46, 1.22, 23.6]], "relaxed_positions_A": [[-2.69, 4.23, 7.07], [-2.69, 2.74, 6.85], [-4.03, 2.2, 7.48], [-4.04, 0.54, 7.55], [-4.03, 4.35, 9.17], [-4.03, 2.72, 9.14], [-2.69, 2.19, 9.89], [-2.69, 0.54, 9.9], [-2.69, 4.37, 11.45], [-2.69, 2.72, 11.45], [-4.03, 2.18, 12.23], [-4.03, 0.53, 12.23], [-4.03, 4.37, 13.78], [-4.03, 2.72, 13.78], [-2.69, 2.18, 14.56], [-2.69, 0.53, 14.56], [-2.69, 4.37, 16.11], [-2.69, 2.72, 16.11], [-4.03, 2.18, 16.88], [-4.03, 0.53, 16.88], [-4.02, 0.01, 18.44], [-4.04, 2.72, 18.44], [-5.39, 2.17, 19.21], [-5.37, 0.53, 19.17], [-2.71, 0.03, 20.87], [-2.7, 2.74, 20.75], [-4.02, 2.08, 21.39], [-4.07, 0.56, 21.49], [-0.0, 4.23, 7.07], [-0.0, 2.74, 6.85], [-1.35, 2.2, 7.48], [-1.35, 0.54, 7.55], [-1.34, 4.35, 9.17], [-1.35, 2.72, 9.14], [-0.0, 2.19, 9.89], [0.0, 0.54, 9.9], [0.0, 4.37, 11.45], [0.0, 2.72, 11.45], [-1.34, 2.18, 12.23], [-1.34, 0.53, 12.23], [-1.34, 4.37, 13.78], [-1.34, 2.72, 13.78], [0.0, 2.18, 14.56], [0.0, 0.53, 14.56], [0.0, 4.37, 16.11], [0.0, 2.72, 16.11], [-1.34, 2.18, 16.88], [-1.34, 0.53, 16.88], [-1.34, 0.01, 18.45], [-1.34, 2.72, 18.44], [-2.7, 2.18, 19.17], [-2.69, 0.54, 19.21], [-8.04, 0.0, 20.86], [-8.05, 2.72, 20.8], [-1.35, 2.13, 21.24], [-1.35, 0.64, 21.55], [-5.38, 4.23, 7.07], [-5.38, 2.74, 6.85], [-6.72, 2.2, 7.48], [-6.72, 0.54, 7.55], [-6.72, 4.35, 9.17], [-6.72, 2.72, 9.14], [-5.38, 2.19, 9.89], [-5.38, 0.54, 9.9], [-5.38, 4.37, 11.45], [-5.38, 2.72, 11.45], [-6.72, 2.18, 12.23], [-6.72, 0.53, 12.23], [-6.72, 4.37, 13.78], [-6.72, 2.72, 13.78], [-5.38, 2.18, 14.56], [-5.38, 0.53, 14.56], [-5.38, 4.37, 16.11], [-5.38, 2.72, 16.11], [-6.72, 2.18, 16.88], [-6.72, 0.53, 16.88], [-6.73, 0.0, 18.44], [-6.72, 2.72, 18.45], [-8.04, 2.18, 19.21], [-0.0, 0.54, 19.22], [-5.37, 0.0, 20.72], [-5.37, 2.7, 20.83], [-6.73, 2.04, 21.62], [-6.67, 0.48, 21.47], [-4.1, 1.52, 46.93], [-6.78, 1.52, 46.27], [-5.45, 3.7, 45.27], [-6.83, 1.52, 43.5], [-5.47, 3.71, 42.57], [-4.12, 1.52, 41.68], [-5.48, 3.71, 39.86], [-4.13, 1.52, 38.95], [-6.81, 1.52, 38.03], [-4.14, 1.52, 36.21], [-6.82, 1.52, 35.3], [-5.46, 3.71, 34.39], [-6.83, 1.52, 32.57], [-5.47, 3.71, 31.66], [-4.12, 1.52, 30.75], [-5.48, 3.71, 28.93], [-4.14, 1.48, 28.03], [-6.8, 1.59, 27.08], [-4.2, 1.46, 25.31], [-6.82, 1.76, 24.26], [-5.51, 4.06, 23.31], [-0.07, 3.7, 46.93], [-2.75, 3.7, 46.27], [-1.41, 1.52, 45.27], [-2.79, 3.71, 43.5], [-1.44, 1.52, 42.57], [-0.09, 3.71, 41.68], [-1.45, 1.52, 39.86], [-0.1, 3.71, 38.95], [-2.78, 3.71, 38.03], [-0.11, 3.71, 36.21], [-2.78, 3.71, 35.3], [-1.43, 1.52, 34.39], [-2.8, 3.71, 32.57], [-1.44, 1.52, 31.66], [-0.09, 3.71, 30.75], [-1.45, 1.52, 28.93], [-0.09, 3.75, 28.01], [-2.79, 3.63, 27.07], [-0.09, 3.72, 25.3], [-2.84, 3.47, 24.34], [-1.49, 1.2, 23.65]], "largest_force_eV_per_A": 0.05}, "run_times": ["structure search with the learned potential PET-MAD and D3 (126 atoms): 295 s on 16 vCPUs (Intel Xeon).", "r²SCAN+rVV10 potentials and edges of a bulk crystal in our DFT code, 2 runs (3 to 4 atoms): 3 to 5 s each on 16 vCPUs (AMD EPYC).", "HSE06 band edges of a bulk crystal in our DFT code, 2 runs (3 to 4 atoms): 4 to 7 s each on 16 vCPUs (AMD EPYC).", "r²SCAN+rVV10 relaxation of a slab in our DFT code, 3 runs (42 to 126 atoms): 15 to 177 s each on 16 vCPUs (AMD EPYC).", "r²SCAN+rVV10 single point of a slab in our DFT code, 3 runs (42 to 126 atoms): 30 to 355 s each on 16 vCPUs (AMD EPYC, Intel Xeon)."]}